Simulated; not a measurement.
{"series": "Adsorption of EtSH on monoclinic ZrO₂(001)", "what_changes": "how the surface is ended", "about": "These values are gathered from the members' own records, and the series may have further members that aren't given here. A pair of members is compared in the methods that have both. The methods disagree on it if two put it in opposite orders, each by more than any stated margin, and it's otherwise too close to tell if one is within that margin. Signs are counted likewise. A percentage is null where the mean size is within the margin. Agreement between methods doesn't show that they're right.", "quantities": [{"quantity": "adsorption energy, in eV", "methods_and_checks": ["Plane-wave PAW DFT, with one adsorbate in a periodic slab's cell. A learned potential proposed the poses, r²SCAN+rVV10 relaxed the best, and the other functionals took its lowest structure, which they relaxed again on metals and left as it was elsewhere, so another form may be lower in them. Each value is for the lowest structure found in which the adsorbate stays whole, counted from the clean slab and the free adsorbate, and is negative for binding. A member that reacted in every start, or in effect in its lowest structure, is missing. Reactions weren't searched for and no barrier was calculated, so a member with no remark on a lower product may be only metastable too. Members can also differ in their cell, as each one's coverage shows, and unlike surfaces in their slab's thickness and in how fully they're ended."], "members": [{"member": "bare monoclinic ZrO₂(001)", "note": "0.9 per nm²; S bonded to the surface's Zr at 2.77 Å, hydrogen-bonded; counted from a metastable form of the clean slab; the search also met a lower product of a reaction, at -2.02 eV in r²SCAN+rVV10; its class is unchecked against measurements", "r²SCAN+rVV10": -1.19, "rev-vdW-DF2": -1.04, "RPBE-D3": -0.93, "HSE06-D3": -1.27, "ωB97M-V": -1.16}, {"member": "fluorinated monoclinic ZrO₂(001), with 7.5 bridging F per nm²", "note": "0.9 per nm²; S bonded to the surface's Zr at 2.79 Å, hydrogen-bonded; its class is unchecked against measurements", "r²SCAN+rVV10": -1.13, "rev-vdW-DF2": -0.99, "RPBE-D3": -0.93, "HSE06-D3": -1.21, "ωB97M-V": -1.12}, {"member": "hydroxylated monoclinic ZrO₂(001), with 7.5 bridging OH per nm²", "note": "0.9 per nm²; S bonded to the surface's Zr at 2.91 Å, hydrogen-bonded; its class is unchecked against measurements", "r²SCAN+rVV10": -0.89, "rev-vdW-DF2": -0.76, "RPBE-D3": -0.7, "HSE06-D3": -0.94, "ωB97M-V": -0.9}], "agreement": {"margin": 0.05, "all methods": {"on_each_member's_sign": {"agree": 3, "disagree": 0}, "on_each_pair's_order": {"agree": 2, "disagree": 0, "too_close_to_tell": 1}}, "rev-vdW-DF2 against r²SCAN+rVV10": {"on_each_member's_sign": {"agree": 3, "disagree": 0}, "on_each_pair's_order": {"agree": 2, "disagree": 0, "too_close_to_tell": 1}, "mean_difference": 0.14, "mean_absolute_difference_as_percent_of_the_mean_size": 13.1, "mean_absolute_difference_in_changes_between_members_as_percent_of_their_mean_size": 6.7}, "RPBE-D3 against r²SCAN+rVV10": {"on_each_member's_sign": {"agree": 3, "disagree": 0}, "on_each_pair's_order": {"agree": 2, "disagree": 0, "too_close_to_tell": 1}, "mean_difference": 0.217, "mean_absolute_difference_as_percent_of_the_mean_size": 20.2, "mean_absolute_difference_in_changes_between_members_as_percent_of_their_mean_size": 23.3}, "HSE06-D3 against r²SCAN+rVV10": {"on_each_member's_sign": {"agree": 3, "disagree": 0}, "on_each_pair's_order": {"agree": 3, "disagree": 0}, "mean_difference": -0.07, "mean_absolute_difference_as_percent_of_the_mean_size": 6.5, "mean_absolute_difference_in_changes_between_members_as_percent_of_their_mean_size": 10.0}, "ωB97M-V against r²SCAN+rVV10": {"on_each_member's_sign": {"agree": 3, "disagree": 0}, "on_each_pair's_order": {"agree": 2, "disagree": 0, "too_close_to_tell": 1}, "mean_difference": 0.01, "mean_absolute_difference_as_percent_of_the_mean_size": 1.6, "mean_absolute_difference_in_changes_between_members_as_percent_of_their_mean_size": 13.3}}}]}